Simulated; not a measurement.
{"formula": "Nb3Ru3Ge2Si", "space_group": "P31m", "property": "plasma frequency and Fermi velocity", "method": {"name": "r²SCAN", "program": "The DFT code and BoltzTraP2 26.3.1", "known_error": "In our tests on 28 metals, its plasma frequencies missed the measured ones by 13% in the median and were mostly too high, most of all in the magnets Fe and FeSn, at 1.7 and 2.6 times the measured."}, "notes": ["BoltzTraP2 interpolated the bands from 504 irreducible k-points. The sums over the Fermi surface are at 300 K, without spin–orbit coupling. The plasma frequency is Drude's, unscreened. All electrons are taken to have one mean free path λ, which isn't calculated. Correlations that make electrons heavier are left out."], "values": {"plasma_frequency_eV": 2.78, "rms_fermi_velocity_1e5_m_per_s": 2.67, "resistivity_times_mean_free_path_1e-16_ohm_m2": 18.0, "lowest_plasma_frequency_eV": 1.95, "highest_plasma_frequency_eV": 3.96, "resistivity_times_mean_free_path_along_best_axis_1e-16_ohm_m2": 9.4, "resistivity_times_mean_free_path_along_worst_axis_1e-16_ohm_m2": 33.2}, "structure": {"cell": {"a": 6.494, "c": 3.737}, "sites": [["Nb", "3c", 0.4137, 0, 0], ["Ru", "3c", 0.7579, 0, 0.4468], ["Ge", "2b", "1/3", "2/3", 0.5026], ["Si", "1a", 0, 0, 0.9448]], "relaxed_in": "r²SCAN", "starting_structure": "a guess, made by putting other elements into another crystal's structure, and relaxing or resizing it with learned potentials"}, "ground_state": {"method": "r²SCAN", "program": "dft", "energy_above_hull_meV_per_atom": 0, "magnetic_order": "none"}, "notes_on_the_results": {"notes": ["The plasma frequency is 1.95 eV in the ab plane and 3.96 along c, with a root mean square of 2.78. On their own k-mesh, these sums have 0.63 states per eV and atom at the Fermi level.", "The resistivity times λ is 33.2 × 10⁻¹⁶ Ω m² in the ab plane and 9.40 along c, with a harmonic mean of 18.0."]}, "run_times": {"this_property": ["r²SCAN single point with band energies (9 atoms, 396 k-points, bands at 80 k-points): 19 s on 4 vCPUs (AMD EPYC).", "r²SCAN single point with band energies, 4 runs (9 atoms, 396 k-points): from 12 s (bands at 204 k-points) to 24 s (bands at 320 k-points) on 16 vCPUs (AMD EPYC), summing to 71 s.", "BoltzTraP2, band interpolation and Boltzmann transport, 3 runs (9 atoms, 6 bands): from 3 s (204 irreducible k-points) to 4 s (504 irreducible k-points) on 4 vCPUs (AMD EPYC), summing to 11 s.", "Together these used 21 vCPU-minutes."]}}